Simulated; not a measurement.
{"film": "amorphous In–Ga oxide (In:Ga = 1:5)", "defect": "a doubly ionised oxygen vacancy", "series": "Oxygen vacancies in whole cells of amorphous In–Ga–Zn oxides, from film to film", "method": "Plane-wave PAW DFT in our DFT code, at the one k-point (¼, ¼, ¼) and at the film's own fixed lattice. r²SCAN found the structures, with the middle of a smooth cutoff at 330 eV in the searches and then at 540 eV. HSE06, DD-PBE0 and HISS are single points at those structures, at 510 eV. DD-PBE0 has 1/ε∞ = 0.298 of exact exchange, by the film's calculated ε∞, and HISS is a double range-separated hybrid. An even number of electrons was relaxed without spin, and then tested for a lower magnetic state in r²SCAN, but not in the hybrids. \"HSE06, relaxed\" has each structure converged again in HSE06. The search alone was at the k-point (½, ½, ½). A site is named by the metals about its O in the perfect film. A vacancy's site is the O's place that is left over when all O are matched to those by the least movement. The vacancy was relaxed at every O, and again with each near O halfway into it. Further starts came from a learned potential, which relaxed nine hard shakes at every O, and annealed the 16 lowest sites for 16 ps at up to 900 K. The neutral vacancy was relaxed at every O and about the lowest ionised forms, with metals drawn together, but had no anneal of its own, which may raise the level. A neutral form counts only if it keeps its electrons, though one that gives them to the conduction band may lie lower. A minimum or a hop wasn't kept if its atoms that move over 0.5 Å (16 or more, for a neutral form) form a chain across the cell, and so join their own images. A glass can relax for good when it's disturbed. So at low or limiting minima the defect was undone and the film relaxed, and any gain of over 0.05 eV was added back there, and at each minimum that is nearer to that film than to the first. That test can miss a gain, so a low site may still owe some of its depth to one. It can also find a gain that a form hadn't taken, which puts that form too high. A vacancy's O was put back in its own place and in other holes, 24 of them for the lowest sites. Hops between those minima were then tried in rounds, the likeliest to carry the flow first, by nudged elastic bands, and each saddle was converged and relaxed down both sides. It gets the lesser of their gains, and lies no lower than either. A converged elastic band also joins its own ends, at its top, and a low one that failed to was run longer, with twice the images. A band can step over a narrow saddle or a gain, or pass through a minimum or a hop that spans the cell, and so may join its ends too low. A minimum's chain across the cell was counted from the first film. But once the search had ended, up to two refused minima of charge +2 were tested further, if they lay over 0.05 eV under the lowest and had no chain as counted from a film that had relaxed for good. Each was kept if it stayed that low after more tests for a gain, and also after allowing for its change against plain vacancies in a cell four times as large. A gain that those tests found was also added back at any kept minimum that is nearer to its film than to every earlier one. The long-range barrier is the top of the lowest way that was found from a site to its own periodic image, over the cell's lowest site, without the zero-point energy. The diffusivity D is that of one defect in equilibrium on the whole periodic network, as the mean of three axes. The search aims at the lowest way in any direction, so D is often that of one channel, which repeats from cell to cell. Rates are from harmonic transition-state theory with quantum modes and no thermal expansion, times Skodje and Truhlar's tunnelling factor for a parabolic barrier. A prefactor is one saddle's rate divided by exp(−barrier/kT), so it includes the zero-point energy, which the barrier leaves out. Every method's rate has r²SCAN's prefactor, in which any other mode within 15 cm⁻¹ of zero counts as 15. The modes are the whole cell's, at the search's settings. A site's share of the time includes its vibrations' free energy, and a rate from the lowest site counts only for that site's share. Only the sites and saddles that matter most were converged at 540 eV, and have their own hybrids and modes. The rest keep the search's energies, moved as those moved on average, though a hybrid can reorder them by a few tenths of an eV. A linear fit of ours, of the hybrids' energies to interatomic distances, then picked any further minima of charge +2 that a hybrid might put under the lowest, and up to three of those were converged too. One was passed over if it lay in another relaxed film, or if its own or a neighbour's undoing showed a gain in r²SCAN, or by that fit one of over half its depth in a hybrid. No value is the fit's. It also picked saddles to converge, where their assumed heights made a hybrid's way across seem too low or too high. A step's free energy is never taken as lower than that of either end. Where unconverged minima more than halved D in that way, the weightiest were converged too. A missed hop would make D too low, and a missed deeper site too high. A real film also has rarer and deeper sites than one cell, and other defects that trap, so fewer defects should move more slowly there. A formation energy has the Fermi level at the same method's conduction edge, with the atoms at rest, counts O from ½O₂ and H from ½H₂, and has Kumagai and Oba's correction for a charge's images, as the mean over the cell's converged structures at that charge. The level is the Fermi level at which the lowest forms that were found at the two charges tie, wherever they lie in the cell. It's counted from that edge, so one in the gap is negative. D is the vacancy's, as the net flow of O that it carries, and not a tracer's. D at the edge is for the Fermi level at the conduction edge, if the ionised vacancy freely becomes the cell's lowest neutral one, which is assumed not to move. That one's hops would raise it, and a lower neutral form would lower it. It leaves out the charge +1, and the change in vibrations between those two. In, Ga and Zn count as bonded to O within 2.65, 2.35 and 2.5 Å, and to H within 2.45, 2.2 and 2.25. A bond to O is broken or made if it passes that by 0.15 Å on both sides.", "film's_making": "The film is modelled by 8 cubic, periodic and stoichiometric cells of 180 atoms, with no surface and no hydrogen of their own. A learned potential cooled each from a melt, at 10 K/ps from 1,900 to 700 K, at no pressure. r²SCAN relaxed the cells to zero pressure, though a cube keeps a shear stress of about 1 GPa, and aged them: it put a vacancy (neutral, and +2) or a proton at each O, or a hydride beside each metal atom, relaxed, undid that and relaxed again, and kept any form that was over 0.04 eV lower with no O–O or metal–metal bond. A wider search can still find lower ones. A sputtered or ALD film isn't made so, and its structure may differ.", "known_errors": "An ionised vacancy's change fills much of so small a cell, so one cell's figures are rough. In six cells of different compositions, r²SCAN's search went on with more starts at every O, about 65% more hops and a longer anneal at 1,000 K. That found a lower way across in three, by 0.10 to 0.32 eV, and moved the barrier by 0.13 eV (root mean square; 9%) and D at 300 °C by 0.9 of a decade. In 12 cells the lowest site and the two weightiest saddles were converged again in a cell eight times as large, in r²SCAN at the lower cutoff and with no new search. The heights of 19 saddles moved by 0.27 eV (root mean square; 19% of the mean barrier), and by up to 0.8, while 5 didn't converge. None of those cells was of lowered density. A minimum that is nearer to several relaxed films than to the first takes the greatest of their gains, which may be too much. At the search's own sites every method takes r²SCAN's gain, which the lowest has in about a third of the cells. Some of a site's depth in a hybrid may be a gain of the film's that r²SCAN lacks. The remaining tests were of single hops in such films. At the full cutoff and with opposite finite differences, 12 hops' r²SCAN prefactors moved by 0.08 of a decade (root mean square; 20%), but the harmonic approximation itself wasn't tested. At the same structures, 31 r²SCAN barriers differed in VASP by 0.05 eV (root mean square; 6%). Against the RPA at the same structures, 36 barriers of defects with H were on average 12% lower in r²SCAN, and 7 to 8% in HSE06 and DD-PBE0, while HISS's scattered by 12%. For 24 of bare vacancies, the root mean square difference was 5% in HSE06 and DD-PBE0, 10% in r²SCAN and 14% in HISS.", "lab_check": "We found no measured barrier or rate that is known to be this defect's, so these values are unchecked. Models of films' anneals and transistors' drift that were built on like calculations have missed their tests against measurements.", "cell": {"name": "cell 1", "atoms": "In12 Ga60 O108", "side_Å": 12.97, "film's_density_g/cm³": 5.5, "defects_per_cm³": "5e+20"}, "search": "849 relaxations and 630 tried hops gave 506 minima and 333 saddles that were kept. Of those, 4 sites and 12 tops were converged at 540 eV and kept, which in r²SCAN at 300 °C have 100% of the defect's time and 85% of the resistance. The main ones are given.", "lowest_sites": [{"site": "O 73 (InGa2)", "film's_change": {"furthest_move": "O by 1.16 Å", "move_over_0.5_Å": "2 O and 1 Ga", "bonds_broken": "1 In–O and 2 Ga–O", "bonds_made": "2 In–O and 1 Ga–O"}, "over_the_lowest_eV": {"r²SCAN": 0.0, "HSE06": 0.0, "DD-PBE0": 0.0, "HISS": 0.02, "HSE06, relaxed": 0.0}, "share_of_the_defect's_time_in_r²SCAN": {"100 °C": "43%", "400 °C": "32%"}}, {"site": "O 73 (InGa2)", "film's_change": {"furthest_move": "O by 1.18 Å", "move_over_0.5_Å": "1 O", "bonds_broken": "1 Ga–O", "bonds_made": "1 In–O"}, "over_the_lowest_eV": {"r²SCAN": 0.02, "HSE06": 0.01, "DD-PBE0": 0.0, "HISS": 0.0, "HSE06, relaxed": 0.01}, "share_of_the_defect's_time_in_r²SCAN": {"100 °C": "53%", "400 °C": "60%"}}], "lowest_way_across_in_r²SCAN": {"steps": 15, "sites": "O 127 (Ga3), O 163 (Ga3), O 125 (Ga3), O 122 (Ga3), O 112 (Ga3), O 170 (Ga3), O 146 (In2Ga), O 127 (Ga3)"}, "limiting_steps": [{"step": "O moves into the vacancy", "top": "a saddle", "sites": ["Ga3", "Ga3"], "O_moves_Å": 1.66, "film's_change": {"furthest_move": "O by 1.66 Å", "move_over_0.5_Å": "3 O and 2 Ga", "bonds_broken": "1 Ga–O", "bonds_made": "3 Ga–O"}, "moving_O's_metals": "Ga at 1.79 Å (4 O), Ga at 1.80 Å (4 O)", "atoms_within_3.5_Å_of_the_moving_O_xyz": "O 0.00 0.00 0.00; Ga -0.33 1.76 -0.06; Ga 0.73 -1.50 0.68; O -0.41 -2.78 0.06; Ga 1.06 0.51 -2.65; O -1.41 2.15 1.36; O 2.44 0.78 -1.40; O -1.06 2.20 -1.72; O 2.51 -1.68 0.43; O 1.06 2.89 0.45; Ga 3.26 -0.10 0.00; O -0.67 0.09 -3.22; Ga -2.18 0.91 2.40; Ga -2.30 0.66 -2.47; O 0.37 -2.42 2.45", "imaginary_wavenumber_cm⁻¹": 63, "over_the_lowest_site_eV": {"r²SCAN": 1.56, "HSE06": 1.55, "DD-PBE0": 1.54, "HISS": 1.48, "HSE06, relaxed": 1.55}, "prefactor_from_r²SCAN's_lowest_site_THz": {"100 °C": 13.0, "200 °C": 14.0, "300 °C": 15.0, "400 °C": 15.0}, "share_of_the_network's_resistance_in_r²SCAN": {"100 °C": "48%", "400 °C": "16%"}}, {"step": "O moves into the vacancy", "top": "a saddle", "sites": ["In2Ga", "Ga3"], "O_moves_Å": 1.56, "film's_change": {"furthest_move": "O by 1.56 Å", "move_over_0.5_Å": "3 O and 1 Ga", "bonds_broken": "2 Ga–O", "bonds_made": "1 In–O and 2 Ga–O"}, "moving_O's_metals": "Ga at 1.81 Å (4 O), In at 2.05 Å (5 O)", "atoms_within_3.5_Å_of_the_moving_O_xyz": "O 0.00 0.00 0.00; Ga -0.13 -0.74 -1.65; In 0.02 2.02 0.35; O -2.11 -0.77 -1.77; O 1.33 -0.13 -2.62; O -1.28 1.75 2.09; Ga 2.87 -0.53 0.81; O -2.67 -0.48 1.39; In -3.04 0.54 -0.33; O 1.31 2.63 -1.20; O -0.30 -2.60 -1.80; O 3.07 0.85 -0.33; O -0.28 -1.07 3.03; Ga -1.72 0.16 2.79; Ga 0.57 -2.45 2.14; O 2.20 -2.15 1.40; O 1.72 2.46 1.62", "imaginary_wavenumber_cm⁻¹": 88, "over_the_lowest_site_eV": {"r²SCAN": 1.58, "HSE06": 1.65, "DD-PBE0": 1.7, "HISS": 1.85, "HSE06, relaxed": 1.66}, "prefactor_from_r²SCAN's_lowest_site_THz": {"100 °C": 130.0, "200 °C": 110.0, "300 °C": 96.0, "400 °C": 90.0}, "share_of_the_network's_resistance_in_r²SCAN": {"100 °C": "17%", "400 °C": "20%"}, "sets_the_barrier_in": ["r²SCAN", "HSE06", "HSE06, relaxed"]}, {"step": "O moves into the vacancy", "top": "a saddle", "sites": ["Ga3", "Ga3"], "O_moves_Å": 1.62, "film's_change": {"furthest_move": "O by 1.62 Å", "move_over_0.5_Å": "4 O and 1 Ga", "bonds_broken": "1 Ga–O", "bonds_made": "2 Ga–O"}, "moving_O's_metals": "Ga at 1.77 Å (4 O), Ga at 1.86 Å (5 O)", "atoms_within_3.5_Å_of_the_moving_O_xyz": "O 0.00 0.00 0.00; Ga 1.11 -0.62 1.22; Ga -0.57 1.76 0.21; O -2.29 1.06 -0.24; Ga -2.49 -0.23 1.11; O 2.08 -1.83 0.12; O -0.57 1.94 2.07; O 1.97 0.82 1.99; O 0.45 2.72 -0.97; O -0.68 -2.88 0.04; Ga 2.26 -0.79 -1.81; O 1.05 -2.04 -2.22; O 0.63 -1.70 2.67; O -1.90 -1.27 2.63", "imaginary_wavenumber_cm⁻¹": 160, "over_the_lowest_site_eV": {"r²SCAN": 1.5, "HSE06": 1.54, "DD-PBE0": 1.57, "HISS": 1.7, "HSE06, relaxed": 1.55}, "prefactor_from_r²SCAN's_lowest_site_THz": {"100 °C": 9.6, "200 °C": 9.0, "300 °C": 8.6, "400 °C": 8.5}, "share_of_the_network's_resistance_in_r²SCAN": {"100 °C": "14%", "400 °C": "11%"}}, {"step": "O moves into the vacancy", "top": "a saddle", "sites": ["Ga3", "InGa2"], "O_moves_Å": 1.69, "film's_change": {"furthest_move": "O by 1.69 Å", "move_over_0.5_Å": "3 O and 1 Ga", "bonds_broken": "1 In–O and 2 Ga–O", "bonds_made": "3 Ga–O"}, "moving_O's_metals": "Ga at 1.80 Å (4 O), Ga at 1.89 Å (6 O)", "atoms_within_3.5_Å_of_the_moving_O_xyz": "O 0.00 0.00 0.00; Ga -1.29 0.68 -1.06; Ga 0.46 -0.34 1.80; O 2.08 -1.12 0.58; Ga 2.47 0.03 -0.84; In 0.72 -2.58 -0.07; O -0.33 -2.16 1.60; O 0.93 2.62 -0.40; O -2.23 1.78 0.08; O -2.13 -0.83 -1.80; O 1.09 1.66 2.23; O 0.62 -2.11 -2.14; O -0.68 1.56 -2.59; Ga 0.98 2.27 -2.19; O 2.18 0.93 -2.45", "imaginary_wavenumber_cm⁻¹": 100, "over_the_lowest_site_eV": {"r²SCAN": 1.77, "HSE06": 1.7, "DD-PBE0": 1.7, "HISS": 1.7, "HSE06, relaxed": 1.71}, "prefactor_from_r²SCAN's_lowest_site_THz": {"100 °C": 1.6, "200 °C": 1.9, "300 °C": 2.0, "400 °C": 2.1}, "share_of_the_network's_resistance_in_r²SCAN": {"100 °C": "0%", "400 °C": "1%"}, "sets_the_barrier_in": ["DD-PBE0", "HISS"]}], "long-range_barrier_eV": {"r²SCAN": 1.58, "HSE06": 1.65, "DD-PBE0": 1.7, "HISS": 1.7, "HSE06, relaxed": 1.66}, "its_range_across_methods": {"eV": 0.11, "percent_of_their_mean": 7}, "that_barrier_plus_the_lowest_site's_formation_energy_eV": {"r²SCAN": 4.21, "HSE06": 4.53, "DD-PBE0": 5.63, "HISS": 5.6, "HSE06, relaxed": 4.59}, "plainly_relaxed_vacancies_over_the_lowest_site_in_r²SCAN_eV": {"least": 0.02, "median": 1.91}, "level_(+2/0)_between_the_lowest_forms,_from_the_conduction_edge_eV": {"r²SCAN": 0.24, "HSE06": 0.04, "DD-PBE0": -0.44, "HISS": -0.27, "HSE06, relaxed": 0.01}, "diffusivity": {"100 °C": {"log10_of_D_in_cm²/s": {"r²SCAN": -22.7, "DD-PBE0": -23.6, "HISS": -25.1, "HSE06, relaxed": -23.2}, "range_in_decades": 2.4, "log10_of_D_at_the_edge": {"r²SCAN": -22.7, "DD-PBE0": -34.9, "HISS": -32.2, "HSE06, relaxed": -23.3}}, "200 °C": {"log10_of_D_in_cm²/s": {"r²SCAN": -18.2, "HSE06": -18.6, "DD-PBE0": -19.0, "HISS": -20.1, "HSE06, relaxed": -18.7}, "range_in_decades": 1.8, "log10_of_D_at_the_edge": {"r²SCAN": -18.2, "HSE06": -18.7, "DD-PBE0": -27.7, "HISS": -25.6, "HSE06, relaxed": -18.8}}, "300 °C": {"log10_of_D_in_cm²/s": {"r²SCAN": -15.3, "DD-PBE0": -15.9, "HISS": -16.8}, "range_in_decades": 1.5, "log10_of_D_at_the_edge": {"r²SCAN": -15.3}}, "400 °C": {"log10_of_D_in_cm²/s": {"r²SCAN": -13.3, "HSE06": -13.6, "DD-PBE0": -13.8, "HISS": -14.5, "HSE06, relaxed": -13.6}, "range_in_decades": 1.2, "log10_of_D_at_the_edge": {"r²SCAN": -13.3, "HSE06": -13.6, "DD-PBE0": -19.8, "HISS": -18.3, "HSE06, relaxed": -13.7}}}, "Arrhenius_fit_of_D": {"activation_energy_eV": {"r²SCAN": 1.56, "HSE06": 1.58, "DD-PBE0": 1.62, "HISS": 1.76, "HSE06, relaxed": 1.59}, "log10_of_D0_in_cm²/s": {"r²SCAN": -1.6, "HSE06": -1.8, "DD-PBE0": -1.7, "HISS": -1.3, "HSE06, relaxed": -1.8}}, "notes": ["The defect was undone at 58 minima of charge +2, and the film gained under 0.05 eV at each."], "run_times": ["rough r²SCAN relaxations of a search, in our DFT code, 216 runs (180 atoms): 7 to 33 s each on one H200.", "rough r²SCAN searches for saddles, from guesses or nudged elastic bands, with their descents, in our DFT code, 210 runs (179 atoms): 32 to 125 s each on one H200.", "r²SCAN relaxation and single point, in our DFT code, 5 runs (179 atoms): 12 to 20 s each on one H200.", "single points in HSE06, DD-PBE0, HISS, with the search for lower states, in our DFT code, 16 runs (179 atoms): 35 to 53 s each on one H200.", "HSE06 relaxation and single point, in our DFT code, 5 runs (179 atoms): 19 to 22 s each on one H200.", "the whole cell's rough r²SCAN force constants, by finite differences, in our DFT code, 15 runs (179 atoms): 115 to 164 s each on one H200.", "r²SCAN saddle search and single point, in our DFT code, 11 runs (179 atoms): 12 to 16 s each on one H200.", "HSE06 saddle search and single point, in our DFT code, 11 runs (179 atoms): 22 to 43 s each on one H200.", "the molecule O₂ in each method, in our DFT code (2 atoms): 52 s on one H200."]}